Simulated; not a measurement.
{"series": "On the (111) face of a bixbyite oxide, TiCl₄ converts the oxide: a metal atom leaves with Cl ligands, and the rest of the reagent stays", "what_changes": "the compound", "about": "These values are gathered from the members' own records, and the series may have further members that aren't given here. A pair of members is compared in the methods that have both. The methods disagree on it if two put it in opposite orders, each by more than any stated margin, and it's otherwise too close to tell if one is within that margin. Signs are counted likewise. A percentage is null where the mean size is within the margin. Agreement between methods doesn't show that they're right.", "quantities": [{"quantity": "the energy of the conversion, in eV", "methods_and_checks": ["A model of a step in thermal atomic layer etching. Materials and reagents are varied systematically, so this pair needn't be a known or workable etch. Each value is the energy of its equation's right side less the left, so a large positive one is a very unfavourable step. What isn't in square brackets is a gas. Each gas is the one written molecule, though some would condense or form dimers, as those of Al and Ga do strongly. A conversion counts from the free reagent and the bare surface, so it includes the binding of all that stays. The merely adsorbed reagent may lie far lower, so a negative value doesn't show that the oxide is etched. Plane-wave PAW DFT, with no zero-point terms. Learned potentials proposed the structures, r²SCAN+rVV10 converged them, and any other method is a single point on those. RPBE has no dispersion term, so can put a state that dispersion binds, as it does a large adsorbed molecule, far too high. This sort of step hasn't been checked against measurements on surfaces. With two or more ligands on the atom, one search alone can miss a far lower form. "], "members": [{"member": "In₂O₃", "note": "[surface] + TiCl₄ → [converted surface, 1 Cl] + InCl₃.", "r²SCAN+rVV10": -1.81, "HSE06-D3(BJ)": -2.07, "rev-vdW-DF2": -1.74, "RPBE": -1.64, "ωB97M-V": -2.12}, {"member": "Sc₂O₃", "note": "[surface] + TiCl₄ → [converted surface, 1 Cl] + ScCl₃.", "r²SCAN+rVV10": -0.91, "HSE06-D3(BJ)": -1.02, "rev-vdW-DF2": -0.7, "RPBE": -0.62, "ωB97M-V": -1.12}, {"member": "Y₂O₃", "note": "[surface] + TiCl₄ → [converted surface, 1 Cl] + YCl₃.", "r²SCAN+rVV10": -1.62, "HSE06-D3(BJ)": -1.69, "rev-vdW-DF2": -1.34, "RPBE": -1.4, "ωB97M-V": -1.88}], "agreement": {"margin": 0.03, "all methods but RPBE": {"on_each_member's_sign": {"agree": 3, "disagree": 0}, "on_each_pair's_order": {"agree": 3, "disagree": 0}}, "all methods": {"on_each_member's_sign": {"agree": 3, "disagree": 0}, "on_each_pair's_order": {"agree": 3, "disagree": 0}}, "HSE06-D3(BJ) against r²SCAN+rVV10": {"on_each_member's_sign": {"agree": 3, "disagree": 0}, "on_each_pair's_order": {"agree": 3, "disagree": 0}, "mean_difference": -0.147, "mean_absolute_difference_as_percent_of_the_mean_size": 10.1, "mean_absolute_difference_in_changes_between_members_as_percent_of_their_mean_size": 21.1}, "rev-vdW-DF2 against r²SCAN+rVV10": {"on_each_member's_sign": {"agree": 3, "disagree": 0}, "on_each_pair's_order": {"agree": 3, "disagree": 0}, "mean_difference": 0.187, "mean_absolute_difference_as_percent_of_the_mean_size": 12.9, "mean_absolute_difference_in_changes_between_members_as_percent_of_their_mean_size": 23.3}, "ωB97M-V against r²SCAN+rVV10": {"on_each_member's_sign": {"agree": 3, "disagree": 0}, "on_each_pair's_order": {"agree": 3, "disagree": 0}, "mean_difference": -0.26, "mean_absolute_difference_as_percent_of_the_mean_size": 18.0, "mean_absolute_difference_in_changes_between_members_as_percent_of_their_mean_size": 11.1}, "RPBE against r²SCAN+rVV10": {"on_each_member's_sign": {"agree": 3, "disagree": 0}, "on_each_pair's_order": {"agree": 3, "disagree": 0}, "mean_difference": 0.227, "mean_absolute_difference_as_percent_of_the_mean_size": 15.7, "mean_absolute_difference_in_changes_between_members_as_percent_of_their_mean_size": 13.3}}}]}